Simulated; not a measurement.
{"property": "how strain changes a point defect's energies", "host": "α-Al2O3", "formula": "Al2O3", "defect": "Ca on a site of Al paired with Ge on a site of Al", "symbol": "Ca_Al–Ge_Al", "method": "Plane-wave PAW DFT, in a supercell of 190 sites with one k-point away from Γ, Gaussian smearing of 0.01 eV and no symmetry, at 0 K and without vibrations, dispersion or spin–orbit coupling. Each charge starts from its own lowest site, structure and spin, which a search of many sites, rebonded shapes and random moves had found in r²SCAN and HSE06, without strain and with an older build. HSE06 relaxed the atoms to 0.005 eV/Å without strain, and to 0.01 at each strain of the series. DD-r²SCAN and r²SCAN each moved the atoms again, without strain. Each method has its own lattice and elastic constants, and its cutoff's middle is 510 eV in HSE06, 570 eV in DD-r²SCAN and 570 eV in r²SCAN. DD-r²SCAN is a dielectric-dependent global hybrid on r²SCAN, whose 32.2% of exact exchange is the inverse of r²SCAN's optical permittivity. G₀W₀ gives only the slope of the host's gap, on r²SCAN's orbitals and lattice and among 4×4×4 k-points. Each relaxed cell was searched for lower electronic states, with an open shell's net spin held. A strained one starts from the unstrained structure and magnetic order, so another form may come lower under strain. Dipoles come from the stress less the perfect supercell's, averaged over the defect's own symmetry. Charged formation energies have Kumagai and Oba's correction, with r²SCAN's static permittivity and its slope in the strain. Their dipoles take the band edge's own slope, in place of the program's estimated offset.", "known_error": "Against measurements, and as a share of their mean size, HSE06 missed the volumes of 12 dopants in Si, Ge, GaAs and diamond by 20% on average, the pressure shifts of 16 levels in Si, Ge, GaAs and InP by 19%, and the traceless dipoles of 6 defects in Si and diamond by 26%, with every clear sign right. Most of those levels' shifts are largely the band's own. No other host was checked, and so no oxide or nitride.", "definitions": "Strain and stress are positive in tension. The conventional cell's a lies along x and its b in the plane of x and y, and tensors are listed as xx, yy, zz, yz, xz and xy. The elastic dipole is minus the formation energy's slope in the strain, with the atoms' chemical potentials fixed. The relaxation volume is that energy's slope in the pressure, where 1 Å³ is 6.24 meV/GPa. It's the crystal's change of volume at a fixed number of sites. An atom's listed neighbours are only its nearest, and may leave out bonds that are over about a tenth longer. A charged defect's values depend on where its electrons go, and have the Fermi level tied to the valence band's top unless they name the conduction band. Where a strain splits either edge, dipoles and slopes take its mean, while the series takes the highest valence state and the lowest conduction one. Under biaxial strain the crystal is a film on the named plane with a free face, and under uniaxial stress a bar along the named direction with free sides, both by linear elasticity. Slopes are for the printed orientation under each equivalent plane or direction. The series takes at each sign the one that lowers the energy most, as if the defect could turn. Each charge is oriented and turned by itself, so the difference of two charges' printed slopes needn't be a level's. The values hold only for the printed form and its copies under the host's symmetry. Any form on an unlike site or along an unlike bond wasn't strained, though it can lie close in energy and have slopes of the other sign.", "notes": ["By the search it can also take the charge -4, -3 and -2, at which it wasn't strained.", "All the methods share a supercell and k-point that needn't have the host's symmetry. Where an unpaired electron has nearly equal orbitals to choose from, that can pick one or turn the dipole."], "host_crystal": {"space_group": "R-3c", "a_b_c_Å": {"HSE06": [4.753, 4.753, 12.98], "DD-r²SCAN": [4.719, 4.719, 12.89], "r²SCAN": [4.759, 4.759, 12.996]}, "volume_per_atom_Å3": {"HSE06": 8.46, "DD-r²SCAN": 8.29, "r²SCAN": 8.5}, "bulk_modulus_GPa": {"HSE06": 258, "DD-r²SCAN": 277, "r²SCAN": 255}, "elastic_constants_in_HSE06_GPa": {"C11": 500, "C12": 166, "C13": 121, "C14": 21, "C24": -21, "C33": 503, "C44": 150, "C56": 21, "C66": 167}, "band_gap_eV": {"HSE06": 8.17, "DD-r²SCAN": 10.51, "r²SCAN": 7.15}, "gap_under_pressure_meV_per_GPa": {"HSE06": 51.3, "DD-r²SCAN": 50.2, "r²SCAN": 49.6, "G₀W₀": 56.8}, "dipole_to_add_per_unit_charge_for_the_conduction_band_in_HSE06_eV": [17.6, 17.6, 5.3, 0.0, 0.0, 0.0]}, "states": [{"charge": 2, "net_spin_μB": 2, "structure_in_HSE06": {"point_group_within_0.04_Å": "1", "in_words": "One Ge has 6 O at 1.87 to 1.93 Å, and lies on a site of Al, which in the perfect crystal has 6 neighbours at a mean 1.91 Å. One Ca has 3 O at 2.06 to 2.14 Å, 3 O at 2.30 to 2.35 Å, 3 Al at 2.91 to 2.96 Å and 1 Ge at 2.96 Å, and lies 0.40 Å from a site of Al, which in the perfect crystal has 6 neighbours at a mean 1.91 Å. The host's other largest moves are O by 0.48 Å and O by 0.47 Å. The largest moments, in μB, are 0.48 on O, 0.44 on O, 0.40 on O and 0.37 on O.", "nearest_atoms_Å": ["Ge -0.03 -0.03 -1.48", "Ca 0.03 0.03 1.48", "O -0.76 -1.50 -2.38", "O -0.92 1.33 -2.40", "O 1.61 0.07 -2.39", "O -1.52 -0.02 -0.29", "O 0.75 -1.33 -0.30", "O 0.74 1.30 -0.31", "O -1.09 -1.64 1.96", "O -0.92 1.89 1.97", "O 2.09 -0.23 1.98", "Al -0.01 2.77 0.50", "Al 2.39 -1.44 0.51", "Al -2.40 -1.43 0.60", "O -0.78 4.00 1.84", "O 3.88 -1.39 1.83"]}, "Bader_charges_and_volumes_in_HSE06": "Ge +2.60 e and 5.9 Å³; Ca +1.56 e and 9.9 Å³; the perfect host's Al +2.59 e and 3.1 Å³; the perfect host's O -1.72 e and 12.0 Å³", "elastic_dipole_eV": {"HSE06": [20.4, 17.5, 34.0, -1.2, 0.5, 2.1], "DD-r²SCAN": [22.6, 18.2, 35.2, -1.8, 0.0, 2.3], "r²SCAN": [20.5, 18.0, 32.6, -0.9, 0.2, 1.6]}, "relaxation_volume_Å3": {"HSE06": 15.1, "DD-r²SCAN": 14.8, "r²SCAN": 15.1}, "relaxation_volume_with_the_Fermi_level_at_the_conduction_band_Å3": {"HSE06": 31.5, "DD-r²SCAN": 30.9, "r²SCAN": 31.0}, "slopes_of_the_formation_energy": {"meV_per_%_of_biaxial_strain": {"(0 0 1)": {"HSE06": -215, "DD-r²SCAN": -238, "r²SCAN": -231}}, "meV_per_%_of_strain_under_uniaxial_stress": {"[1 0 0]": {"HSE06": -96, "DD-r²SCAN": -116, "r²SCAN": -99}, "[0 1 0]": {"HSE06": -42, "DD-r²SCAN": -43, "r²SCAN": -55}, "[1 1 0]": {"HSE06": -88, "DD-r²SCAN": -94, "r²SCAN": -91}}}}, {"charge": 1, "net_spin_μB": 1, "structure_in_HSE06": {"point_group_within_0.04_Å": "1", "in_words": "One Ge has 6 O at 1.87 to 1.92 Å, and lies on a site of Al, which in the perfect crystal has 6 neighbours at a mean 1.91 Å. One Ca has 3 O at 2.06 to 2.13 Å, 3 O at 2.31 to 2.37 Å, 3 Al at 2.89 to 2.96 Å and 1 Ge at 2.93 Å, and lies 0.38 Å from a site of Al, which in the perfect crystal has 6 neighbours at a mean 1.91 Å. The host's other largest moves are O by 0.50 Å, O by 0.31 Å and O by 0.30 Å. The largest moments, in μB, are 0.45 on O and 0.40 on O.", "nearest_atoms_Å": ["Ge -0.04 0.01 -1.47", "Ca 0.04 -0.01 1.47", "O 1.59 0.10 -2.39", "O -0.77 -1.47 -2.38", "O -0.94 1.37 -2.39", "O -1.54 -0.01 -0.30", "O 0.75 -1.31 -0.31", "O 0.72 1.32 -0.31", "O -0.91 1.75 1.97", "O -1.12 -1.63 1.97", "O 2.10 -0.19 1.99", "Al 2.38 -1.41 0.52", "Al -0.07 2.77 0.60", "Al -2.43 -1.40 0.61", "O 3.86 -1.36 1.84"]}, "Bader_charges_and_volumes_in_HSE06": "Ge +2.60 e and 5.9 Å³; Ca +1.55 e and 9.7 Å³", "elastic_dipole_eV": {"HSE06": [19.9, 21.9, 24.1, -1.1, -0.7, 2.2], "DD-r²SCAN": [20.7, 22.9, 24.5, -1.3, -0.7, 2.3], "r²SCAN": [20.3, 21.8, 23.2, -0.8, -0.7, 1.8]}, "relaxation_volume_Å3": {"HSE06": 13.7, "DD-r²SCAN": 13.2, "r²SCAN": 13.7}, "relaxation_volume_with_the_Fermi_level_at_the_conduction_band_Å3": {"HSE06": 21.9, "DD-r²SCAN": 21.2, "r²SCAN": 21.6}, "slopes_of_the_formation_energy": {"meV_per_%_of_biaxial_strain": {"(0 0 1)": {"HSE06": -302, "DD-r²SCAN": -319, "r²SCAN": -311}}, "meV_per_%_of_strain_under_uniaxial_stress": {"[1 0 0]": {"HSE06": -94, "DD-r²SCAN": -100, "r²SCAN": -102}, "[0 1 0]": {"HSE06": -86, "DD-r²SCAN": -91, "r²SCAN": -92}, "[1 1 0]": {"HSE06": -137, "DD-r²SCAN": -146, "r²SCAN": -135}}}}, {"charge": 0, "net_spin_μB": 0, "structure_in_HSE06": {"point_group_within_0.1_Å": "3", "in_words": "One Ge has 6 O at 1.88 to 1.91 Å, and lies on a site of Al, which in the perfect crystal has 6 neighbours at a mean 1.91 Å. One Ca has 3 O at 2.06 Å, 3 O at 2.32 Å, 1 Ge at 2.90 Å and 3 Al at 2.90 Å, and lies 0.34 Å from a site of Al, which in the perfect crystal has 6 neighbours at a mean 1.91 Å. The host's other largest moves are O by 0.34 Å, O by 0.34 Å and O by 0.34 Å.", "nearest_atoms_Å": ["Ge 0.00 0.00 -1.45", "Ca 0.00 0.00 1.45", "O 1.64 0.10 -2.38", "O -0.73 -1.47 -2.38", "O -0.91 1.36 -2.38", "O 0.78 -1.31 -0.30", "O -1.53 -0.02 -0.30", "O 0.74 1.33 -0.30", "O -0.88 1.78 1.99", "O -1.10 -1.65 1.99", "O 1.98 -0.12 1.99", "Al -0.03 2.78 0.63", "Al -2.40 -1.41 0.63", "Al 2.42 -1.37 0.63"]}, "Bader_charges_and_volumes_in_HSE06": "Ge +2.59 e and 5.9 Å³; Ca +1.53 e and 9.6 Å³", "elastic_dipole_eV": {"HSE06": [24.0, 24.0, 15.3, 0.0, 0.0, 0.0], "DD-r²SCAN": [25.3, 25.3, 15.4, 0.0, 0.0, 0.0], "r²SCAN": [24.1, 24.1, 14.8, 0.0, 0.0, 0.0]}, "relaxation_volume_Å3": {"HSE06": 13.0, "DD-r²SCAN": 12.6, "r²SCAN": 13.0}, "slopes_of_the_formation_energy": {"meV_per_%_of_biaxial_strain": {"(0 0 1)": {"HSE06": -407, "DD-r²SCAN": -431, "r²SCAN": -412}}, "meV_per_%_of_strain_under_uniaxial_stress": {"[1 0 0], [0 1 0], [1 1 0]": {"HSE06": -143, "DD-r²SCAN": -152, "r²SCAN": -145}}}}], "levels": [{"transition": "(+2/+1)", "notes": ["In r²SCAN it lies outside the gap."], "above_the_valence_band_eV": {"HSE06": 0.37, "DD-r²SCAN": 1.3, "r²SCAN": -0.21}, "growth_of_its_distance_from_the_valence_band_meV_per_GPa": {"HSE06": -9, "DD-r²SCAN": -10, "r²SCAN": -9}, "growth_of_its_distance_from_the_conduction_band_meV_per_GPa": {"HSE06": 60, "DD-r²SCAN": 61, "r²SCAN": 58}}, {"transition": "(+1/0)", "above_the_valence_band_eV": {"HSE06": 0.7, "DD-r²SCAN": 1.64, "r²SCAN": 0.11}, "growth_of_its_distance_from_the_valence_band_meV_per_GPa": {"HSE06": -4, "DD-r²SCAN": -4, "r²SCAN": -4}, "growth_of_its_distance_from_the_conduction_band_meV_per_GPa": {"HSE06": 56, "DD-r²SCAN": 54, "r²SCAN": 54}}], "agreement_of_the_methods": "Each of the defect's volumes and slopes has 3 methods. Of the 19 that aren't close to zero, they agree on every sign, and their range is a median 6% of the largest size. They agree on the order of the charges' volumes.", "series_in_HSE06": {"hydrostatic_pressure": {"volume_change_%": [-1.5, 0.0, 1.5], "pressure_GPa": [3.99, 0.0, -3.74], "band_gap_eV": [8.369, 8.17, 7.973], "charge_+2": {"change_in_formation_energy_meV": [363, 0, -360], "the_same_at_the_conduction_band_meV": [761, 0, -754], "mean_distance_from_Ge_to_its_6_nearest_O_Å": [1.887, 1.895, 1.903], "mean_distance_from_Ca_to_its_4_nearest_O_Å": [2.15, 2.162, 2.174]}, "charge_+1": {"change_in_formation_energy_meV": [332, 0, -326], "the_same_at_the_conduction_band_meV": [531, 0, -523], "mean_distance_from_Ge_to_its_6_nearest_O_Å": [1.887, 1.895, 1.903], "mean_distance_from_Ca_to_its_3_nearest_O_Å": [2.072, 2.084, 2.097]}, "charge_0": {"change_in_formation_energy_meV": [317, 0, -310], "mean_distance_from_Ge_to_its_6_nearest_O_Å": [1.887, 1.895, 1.903], "mean_distance_from_Ca_to_its_3_nearest_O_Å": [2.047, 2.058, 2.069]}, "(+2/+1)_above_the_valence_band_eV": [0.338, 0.369, 0.402], "(+1/0)_above_the_valence_band_eV": [0.686, 0.701, 0.717]}, "biaxial_strain_on_(0 0 1)": {"strain_%": [-2.0, -1.0, 0.0, 1.0, 2.0], "stress_GPa": [-13.01, -6.29, 0.0, 5.88, 11.37], "volume_change_per_unit_strain": 1.52, "band_gap_eV": [8.594, 8.408, 8.17, 7.843, 7.519], "rise_of_the_valence_top_beyond_its_mean_slope_meV": [222, 88, 0, -2, -6], "charge_+2": {"change_in_formation_energy_meV": [870, 389, 0, -216, -449], "the_same_at_the_conduction_band_meV": [1718, 865, 0, -870, -1751], "mean_distance_from_Ge_to_its_6_nearest_O_Å": [1.876, 1.886, 1.895, 1.904, 1.914], "mean_distance_from_Ca_to_its_4_nearest_O_Å": [2.13, 2.146, 2.162, 2.179, 2.195]}, "charge_+1": {"change_in_formation_energy_meV": [833, 391, 0, -300, -600], "the_same_at_the_conduction_band_meV": [1257, 629, 0, -627, -1251], "mean_distance_from_Ge_to_its_6_nearest_O_Å": [1.876, 1.886, 1.895, 1.904, 1.914], "mean_distance_from_Ca_to_its_3_nearest_O_Å": [2.056, 2.07, 2.084, 2.099, 2.115]}, "charge_0": {"change_in_formation_energy_meV": [831, 411, 0, -403, -796], "mean_distance_from_Ge_to_its_6_nearest_O_Å": [1.877, 1.886, 1.895, 1.904, 1.914], "mean_distance_from_Ca_to_its_3_nearest_O_Å": [2.032, 2.045, 2.058, 2.072, 2.086]}, "(+2/+1)_above_the_valence_band_eV": [0.333, 0.372, 0.369, 0.285, 0.218], "(+1/0)_above_the_valence_band_eV": [0.698, 0.721, 0.701, 0.598, 0.504]}, "uniaxial_stress_along_[1 0 0]_unless_another_is_named": {"strain_%": [-1.0, 0.0, 1.0], "stress_GPa": [-4.3, 0.0, 4.23], "volume_change_per_unit_strain": 0.53, "band_gap_eV": [8.242, 8.17, 8.053], "rise_of_the_valence_top_beyond_its_mean_slope_meV": [40, 0, 0], "charge_+2": {"direction": ["[0 1 0]", null, "[1 0 0]"], "change_in_formation_energy_meV": [119, 0, -98], "the_same_at_the_conduction_band_meV": [263, 0, -332], "mean_distance_from_Ge_to_its_6_nearest_O_Å": [1.892, 1.895, 1.898], "mean_distance_from_Ca_to_its_4_nearest_O_Å": [2.159, 2.162, 2.17]}, "charge_+1": {"direction": ["[0 1 0]", null, "[1 1 0]"], "change_in_formation_energy_meV": [124, 0, -138], "the_same_at_the_conduction_band_meV": [196, 0, -255], "mean_distance_from_Ge_to_its_6_nearest_O_Å": [1.891, 1.895, 1.898], "mean_distance_from_Ca_to_its_3_nearest_O_Å": [2.08, 2.084, 2.089]}, "charge_0": {"change_in_formation_energy_meV": [142, 0, -143], "mean_distance_from_Ge_to_its_6_nearest_O_Å": [1.892, 1.895, 1.898], "mean_distance_from_Ca_to_its_3_nearest_O_Å": [2.054, 2.058, 2.063]}, "(+2/+1)_above_the_valence_band_eV": [0.375, 0.369, 0.33], "(+1/0)_above_the_valence_band_eV": [0.719, 0.701, 0.695]}}, "run_times": ["HSE06 relaxation and search for lower states of the perfect supercell, in the DFT code (190 atoms): 35 s on one H200.", "HSE06 relaxation and search for lower states, in the DFT code, 3 runs (190 atoms): 29 to 40 s each on one H100.", "HSE06 relaxations and searches for lower states under strain of the perfect supercell, in the DFT code (190 atoms): 43 s on one H100.", "HSE06 relaxations and searches for lower states under strain of the perfect supercell, in the DFT code, 4 runs (190 atoms): 38 to 74 s each on one H200.", "HSE06 relaxations and searches for lower states under strain, in the DFT code, 3 runs (190 atoms): 148 to 196 s each on one H100.", "DD-r²SCAN relaxation and search for lower states of the perfect supercell, in the DFT code (190 atoms): 36 s on one H200.", "DD-r²SCAN relaxation and search for lower states, in the DFT code, 3 runs (190 atoms): 44 to 78 s each on one H100.", "r²SCAN relaxation and search for lower states of the perfect supercell, in the DFT code (190 atoms): 118 s on 8 vCPUs (AMD EPYC).", "r²SCAN relaxation and search for lower states, in the DFT code, 3 runs (190 atoms): 143 to 524 s each on 8 vCPUs (AMD EPYC 9755)."]}